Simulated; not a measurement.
{"formula": "CsSb2Br7", "space_group": "P-1", "property": "band gap", "method": {"name": "HSE06, without phonons or spin–orbit coupling, but for the values that name the coupling", "program": "dft", "known_error": "In our tests on 31 oxides and halides of Zn, Cd, Ga, In, Ge, Sn or Sb, HSE06's gap was nearly always narrower than the measured one, by 0.55 eV on average."}, "notes": ["HSE06's band edges were sought on its k-mesh, at points where the ground state's bands lie at or near their edges, and where its own levels pointed to a narrower gap. So a place that symmetry doesn't fix is usually taken from those bands, and is only rough.", "The change that spin–orbit coupling makes to the gap is from HSE06 made self-consistent with it.", "Coordinates of k are in the reciprocal axes of the conventional cell."], "values": {"band_gap_eV": 3.43, "gap_type": "indirect", "valence_top_at": "near k = (0.15, 0.25, −0.17)", "conduction_bottom_at": "near k = (−0.42, 0.27, 0.32)", "least_direct_gap_eV": 3.47, "least_direct_gap_at": "near k = (0.12, 0.24, −0.09)", "band_gap_with_spin_orbit_eV": 3.32, "gap_type_with_spin_orbit": "indirect, but nearly direct", "least_direct_gap_with_spin_orbit_eV": 3.33}, "structure": {"cell": {"a": 7.534, "b": 9.423, "c": 10.447, "alpha": 77.68, "beta": 84.51, "gamma": 76.98}, "sites": [["Cs", "2i", 0.1077, 0.1499, 0.1826], ["Sb", "2i", 0.1895, 0.2913, 0.5633], ["Sb", "2i", 0.3696, 0.6496, 0.1203], ["Br", "2i", 0.0087, 0.7804, 0.1624], ["Br", "2i", 0.1187, 0.6436, 0.558], ["Br", "2i", 0.2338, 0.0156, 0.5558], ["Br", "2i", 0.2562, 0.4823, 0.9424], ["Br", "2i", 0.3802, 0.8651, 0.9249], ["Br", "2i", 0.3883, 0.3428, 0.3449], ["Br", "2i", 0.4588, 0.8066, 0.2835]], "relaxed_in": "r²SCAN+rVV10", "starting_structure": "a guess, made by putting other elements into another crystal's structure, and relaxing or resizing it with learned potentials"}, "ground_state": {"method": "r²SCAN+rVV10", "program": "dft", "energy_above_hull_meV_per_atom": 0, "band_gap_eV": 2.95, "band_gap_with_spin_orbit_eV": 2.84, "magnetic_order": "none"}, "run_times": {"this_property": ["HSE06 single point with band energies, 2 runs (20 atoms): 36 s (8 k-points, bands at 4 k-points) and 42 s (12 k-points, bands at 11 k-points) on 32 vCPUs (Intel Xeon).", "HSE06+SOC single point with band energies (20 atoms, 8 k-points, bands at 4 k-points): 3.7 min on 32 vCPUs (Intel Xeon).", "Together these used 2.7 vCPU-hours."]}}